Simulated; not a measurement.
{"material": "F-43m AlAs(110) on Pna2₁ BiInO₃(100)", "family": "junctions of semiconductors and insulators", "design": {"substrate": "BiInO3", "film": "AlAs", "fit": 1}, "method": "One abrupt interface between two stoichiometric slabs in vacuum, at 0 K, with the film strained to the substrate. Indices are on the axes of each space group's standard setting. Each crystal was relaxed beforehand in r²SCAN+rVV10 in VASP. The learned potential PET-MAD ranked its faces and endings, and with D3 chose the arrangement, and but for magnetic metals and some other magnets set the film's thinning and inner displacements and each slab's far face, which DFT holds as they are. r²SCAN+rVV10 in our DFT code (PAW, 480 eV, dipole correction) relaxed up to 6 Å on each side of the interface, and the same atoms of each slab alone, for up to three pairs of endings. The values are those of the pair with the highest work of separation less the cost of its two cuts, which is the potential's less what the bare slabs gain in DFT. Band edges are those of the unstrained bulk crystals in HSE06, plus any spin–orbit shift, lined up by the atoms' potentials in each slab's middle, and followed to the interface along any field there. The spin–orbit shifts of BiInO₃ are HSE06's own, on that build. They're how far the whole zone's edges move, against the mean potential, when the coupling is turned on. The spin–orbit shifts of AlAs are from r²SCAN in VASP.", "check_against_measurements": {"summary": "The valence offsets were compared with published measurements on 103 pairs, whatever face was measured, and the conduction offsets on 40, many of them derived from measured gaps. They were 0.91 and 0.93 eV off (root mean square). Half of the valence offsets were within 0.38 eV, but 19 missed by over 1 eV, and the worst by 3.9 eV. Sorted afterwards, those with a face that is said to be made neutral by a partly filled plane, or with a warning of a field, did no better than predicting no change, and those with a gap of over 6 eV were about 1.2 eV off. The work and the dipole are unchecked. About a fifth of the library was added after this comparison: most of its magnets, ordered alloys and semimetals, every crystal of over 24 atoms, and those with Pr, Nd or a noble gas.", "properties": {"valence offset": {"bar": "missed, with a mean error in a change of 0.92 eV, against a bar of 0.35 and 1.76 for predicting no change", "least_change_taken_as_resolved": "0.95 eV"}, "conduction offset": {"bar": "missed, with a mean error in a change of 0.70 eV, against a bar of 0.35 and 1.42 for predicting no change", "least_change_taken_as_resolved": "0.95 eV"}}}, "known_limit": "Our DFT code often warns that a k-mesh, which is shifted off Γ, lacks the crystal's symmetry. For 107 bulk crystals with that warning, the HSE06 gaps were within 0.1 eV of VASP's. Its effect on the slabs is untested.", "warnings": ["Nothing tests how far the two crystals would react in time, or whether this interface could be grown. Other faces, endings or oxygen contents can give very different values."], "caution": "Some of these results are doubtful; see the notes after them.", "substrate": {"formula": "BiInO3", "space_group": "Pna2_1", "lattice_lengths_A": [5.972, 5.618, 8.322], "face": "(100)", "cells_in_the_ending": 1, "outer_planes_before_relaxing": "O₂, BiO at 0.9 Å, In₂O at 1.3 Å, Bi at 1.6 Å", "on_the_relaxed_bare_face": "each element's outermost atom lies at a depth of 0.0 Å for O, 0.5 Å for Bi and 1.1 Å for In", "hse06_gap_eV": 3.68, "r2scan_rvv10_gap_without_spin_orbit_coupling_eV": 3.42, "spin_orbit_coupling_included": true, "bare_ionisation_energy_eV": 6.91, "bare_electron_affinity_eV": 3.23}, "film": {"formula": "AlAs", "space_group": "F-43m", "lattice_lengths_A": [5.667, 5.667, 5.667], "face": "(110)", "cells_in_the_ending": 1, "outer_planes_before_relaxing": "AlAs, AlAs at 2.0 Å", "on_the_relaxed_bare_face": "each element's outermost atom lies at a depth of 0.0 Å for As and 0.7 Å for Al", "note": "The lattice lengths are the unstrained crystal's, and the bare levels the strained film's.", "hse06_gap_eV": 1.98, "r2scan_rvv10_gap_without_spin_orbit_coupling_eV": 1.76, "spin_orbit_coupling_included": true, "bare_ionisation_energy_eV": 5.8, "bare_electron_affinity_eV": 3.82}, "fit": "2 cells of AlAs(110) on 1 of BiInO₃(100), with [001] along [010], in 46.8 Å² and 106 atoms; the film is strained by +3.8% and −0.9% in the plane and −0.3% along its normal", "values": {"valence_offset_eV": 1.31, "conduction_offset_eV": -0.39, "work_of_separation_J_per_m2": 1.85, "shortest_distance_across_A": 1.77, "interface_dipole_eV": 0.2, "alignment": "straddling (type I), with the lower conduction edge in AlAs and the higher valence edge in AlAs"}, "standard_errors": {}, "definitions": {"valence_offset_eV": "The film's valence edge less the substrate's.", "conduction_offset_eV": "The film's conduction edge less the substrate's.", "work_of_separation_J_per_m2": "The energy to part the interface into two relaxed slabs, with the film still strained.", "shortest_distance_across_A": "The shortest distance between an atom of the substrate and one of the film.", "interface_dipole_eV": "How far joining raises the film's levels against the substrate's, from where a common vacuum level puts them."}, "search": ["the learned potential PET-MAD, with D3's dispersion, relaxed 32 placings, and has a work of separation of 1.80 J/m² for this one", "BiInO₃ ends, before relaxing and in one cell of its face, in O₂, BiO at 0.9 Å, In₂O at 1.3 Å, Bi at 1.6 Å", "AlAs ends, before relaxing and in one cell of its face, in AlAs, AlAs at 2.0 Å"], "other_endings": [], "bonding": "shortest distance across 1.77 Å (Al–O, the film's atom first); contacts within 1.17 times their covalent radii and 0.7 Å of both atoms' shortest: Al–O 4.3 per nm² at 1.77 Å, As–Bi 4.3 per nm² at 2.86–3.00 Å", "structure": {"cell_A": [[5.618, 0.0, 0.0], [0.0, 8.322, 0.0], [0.0, 0.0, 51.2]], "symbols": "O O Bi O In In O Bi O O O O Bi O In In O Bi O O O O Bi O In In O Bi O O O O Bi O In In O Bi O O O O Bi O In In O Bi O O O O Bi O In In O Bi O O O O Bi O In In O Bi O O Al As Al As Al As Al As Al As Al As Al As Al As Al As Al As Al As Al As Al As Al As Al As Al As Al As Al As", "substrate_atoms": 70, "positions_from_the_learned_potential_A": [[3.83, 5.84, 6.66], [3.94, 1.86, 6.73], [3.04, 0.0, 7.19], [0.73, 3.95, 7.35], [5.56, 5.93, 7.78], [0.02, 2.03, 7.85], [4.98, 8.03, 8.04], [2.85, 4.31, 7.85], [1.87, 6.19, 8.62], [1.8, 1.15, 8.74], [4.52, 5.35, 9.54], [4.77, 1.95, 9.8], [5.58, 8.25, 10.35], [2.13, 3.85, 10.34], [2.78, 5.98, 10.66], [2.78, 1.85, 10.62], [3.44, 8.02, 10.94], [5.61, 4.11, 11.07], [0.9, 6.11, 11.66], [1.09, 1.2, 11.9], [3.9, 5.37, 12.42], [3.71, 1.94, 12.67], [2.82, 8.31, 13.3], [0.64, 3.87, 13.37], [5.62, 6.02, 13.65], [0.0, 1.86, 13.65], [4.98, 8.03, 13.93], [2.8, 4.15, 14.0], [1.91, 6.1, 14.63], [1.72, 1.2, 14.88], [4.52, 5.37, 15.41], [4.72, 1.94, 15.66], [5.61, 8.31, 16.29], [2.17, 3.87, 16.36], [2.81, 6.02, 16.64], [2.81, 1.86, 16.64], [3.45, 8.03, 16.92], [0.01, 4.15, 16.99], [0.9, 6.1, 17.62], [1.09, 1.2, 17.87], [3.9, 5.37, 18.4], [3.71, 1.94, 18.64], [2.82, 8.31, 19.27], [0.64, 3.87, 19.35], [5.62, 6.02, 19.62], [0.0, 1.86, 19.63], [4.98, 8.03, 19.9], [2.8, 4.15, 19.97], [1.91, 6.1, 20.6], [1.72, 1.2, 20.85], [4.52, 5.37, 21.38], [4.68, 1.95, 21.62], [5.6, 8.28, 22.22], [2.28, 3.84, 22.37], [2.87, 6.03, 22.65], [2.83, 1.75, 22.64], [3.47, 8.04, 22.87], [0.15, 4.0, 22.8], [0.88, 6.07, 23.41], [0.99, 1.46, 23.59], [3.68, 5.45, 24.68], [3.58, 2.07, 25.06], [3.02, 0.05, 26.02], [0.56, 3.91, 25.11], [0.0, 6.07, 25.29], [0.05, 1.84, 25.37], [5.08, 8.09, 25.34], [2.69, 4.03, 26.07], [1.34, 6.08, 26.9], [1.38, 1.79, 26.99], [5.57, 6.11, 43.89], [4.46, 8.19, 44.54], [3.2, 8.19, 42.44], [1.82, 6.11, 42.34], [0.36, 6.11, 40.34], [4.59, 8.19, 40.37], [3.18, 8.19, 38.36], [1.81, 6.11, 38.36], [0.38, 6.11, 36.36], [4.62, 8.19, 36.36], [3.18, 8.19, 34.36], [1.81, 6.11, 34.36], [0.38, 6.1, 32.37], [4.63, 8.19, 32.38], [3.16, 8.19, 30.41], [1.82, 6.11, 30.38], [0.4, 6.1, 28.4], [4.54, 8.2, 28.41], [5.57, 1.95, 43.89], [4.46, 4.03, 44.54], [3.2, 4.03, 42.44], [1.82, 1.95, 42.34], [0.36, 1.95, 40.34], [4.59, 4.03, 40.37], [3.18, 4.03, 38.36], [1.81, 1.95, 38.36], [0.38, 1.95, 36.36], [4.62, 4.03, 36.36], [3.18, 4.03, 34.36], [1.81, 1.95, 34.36], [0.36, 1.96, 32.38], [4.61, 4.03, 32.37], [3.23, 4.04, 30.34], [1.84, 1.96, 30.43], [0.41, 1.92, 28.47], [4.65, 4.01, 28.34]], "relaxed_positions_A": [[3.83, 5.84, 6.66], [3.94, 1.86, 6.73], [3.04, 0.0, 7.19], [0.73, 3.95, 7.35], [5.56, 5.93, 7.78], [0.02, 2.03, 7.85], [4.98, 8.03, 8.04], [2.85, 4.31, 7.85], [1.87, 6.19, 8.62], [1.8, 1.15, 8.74], [4.52, 5.35, 9.54], [4.77, 1.95, 9.8], [5.58, 8.25, 10.35], [2.13, 3.85, 10.34], [2.78, 5.98, 10.66], [2.78, 1.85, 10.62], [3.44, 8.02, 10.94], [5.61, 4.11, 11.07], [0.9, 6.11, 11.66], [1.09, 1.2, 11.9], [3.9, 5.37, 12.42], [3.71, 1.94, 12.67], [2.82, 8.31, 13.3], [0.64, 3.87, 13.37], [5.62, 6.02, 13.65], [0.0, 1.86, 13.65], [4.98, 8.03, 13.93], [2.8, 4.15, 14.0], [1.91, 6.1, 14.63], [1.72, 1.2, 14.88], [4.52, 5.37, 15.41], [4.72, 1.94, 15.66], [5.61, 8.31, 16.29], [2.17, 3.87, 16.36], [2.81, 6.02, 16.64], [2.81, 1.86, 16.64], [3.45, 8.03, 16.92], [0.01, 4.15, 16.99], [0.9, 6.1, 17.62], [1.09, 1.2, 17.87], [3.9, 5.37, 18.4], [3.71, 1.94, 18.64], [2.82, 8.31, 19.27], [0.64, 3.87, 19.35], [5.62, 6.02, 19.62], [0.0, 1.86, 19.63], [4.98, 8.03, 19.9], [2.8, 4.15, 19.97], [1.91, 6.1, 20.6], [1.72, 1.2, 20.85], [4.52, 5.37, 21.38], [4.67, 1.92, 21.61], [5.6, 8.28, 22.24], [2.3, 3.84, 22.38], [2.88, 6.03, 22.66], [2.83, 1.75, 22.65], [3.47, 8.04, 22.89], [0.18, 4.0, 22.8], [0.9, 6.06, 23.41], [0.99, 1.48, 23.59], [3.66, 5.5, 24.7], [3.58, 2.05, 25.03], [3.03, 0.03, 25.95], [0.51, 3.91, 25.09], [0.0, 6.06, 25.29], [0.06, 1.83, 25.38], [5.09, 8.08, 25.33], [2.68, 4.04, 26.06], [1.36, 6.05, 26.89], [1.4, 1.79, 26.98], [5.58, 6.11, 43.9], [4.46, 8.19, 44.56], [3.2, 8.19, 42.45], [1.83, 6.11, 42.35], [0.37, 6.12, 40.35], [4.6, 8.2, 40.39], [3.19, 8.19, 38.37], [1.81, 6.11, 38.37], [0.38, 6.11, 36.37], [4.62, 8.19, 36.37], [3.19, 8.19, 34.38], [1.81, 6.11, 34.38], [0.38, 6.1, 32.38], [4.63, 8.19, 32.38], [3.17, 8.2, 30.41], [1.82, 6.11, 30.38], [0.41, 6.1, 28.38], [4.54, 8.2, 28.38], [5.58, 1.95, 43.9], [4.46, 4.03, 44.56], [3.2, 4.03, 42.45], [1.83, 1.95, 42.35], [0.37, 1.95, 40.35], [4.6, 4.03, 40.39], [3.19, 4.03, 38.37], [1.81, 1.95, 38.37], [0.38, 1.95, 36.37], [4.62, 4.03, 36.37], [3.19, 4.03, 34.38], [1.81, 1.95, 34.38], [0.37, 1.96, 32.39], [4.62, 4.04, 32.37], [3.23, 4.04, 30.34], [1.83, 1.96, 30.42], [0.42, 1.91, 28.45], [4.65, 4.01, 28.33]], "largest_force_eV_per_A": 0.043}, "notes_on_the_results": {"warnings": ["The comparison with measurements had no search of the whole zone, and took every spin–orbit shift from r²SCAN, so it doesn't test how the edges of BiInO₃ are found here."]}, "run_times": ["structure search with the learned potential PET-MAD and D3 (106 atoms): 280 s on 16 vCPUs (AMD EPYC).", "r²SCAN+rVV10 potentials and edges of a bulk crystal in our DFT code, 2 runs (2 to 20 atoms): 4 to 10 s each on 16 vCPUs (AMD EPYC).", "HSE06 band edges of a bulk crystal in our DFT code (20 atoms): 13 s on 60 vCPUs (AMD EPYC).", "HSE06 band edges of a bulk crystal in our DFT code (2 atoms): 6 s on 16 vCPUs (AMD EPYC).", "r²SCAN+rVV10 relaxation of a slab in our DFT code, 3 runs (36 to 106 atoms): 35 to 166 s each on 16 vCPUs (AMD EPYC).", "r²SCAN+rVV10 single point of a slab in our DFT code, 3 runs (36 to 106 atoms): 20 to 135 s each on 16 vCPUs (AMD EPYC).", "HSE06 band edges of BiInO₃, at listed points and over the zone, in our DFT code (20 atoms): 39 s on 16 vCPUs (Intel Xeon).", "HSE06 band edges of BiInO₃ over the zone, without and with spin–orbit coupling, each started from r²SCAN, in our DFT code (20 atoms): 426 s on 16 vCPUs (Intel Xeon).", "HSE06 band edges of AlAs, at listed points and over the zone, in our DFT code (2 atoms): 8 s on 16 vCPUs (AMD EPYC)."]}